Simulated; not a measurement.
{"formula": "K2BO2(OH)", "space_group": "Pnma", "property": "effective masses", "method": {"name": "r²SCAN without spin–orbit coupling or phonons, as the bare bands' conductivity masses, averaged over each edge's carriers at 300 K", "program": "The DFT code and BoltzTraP2 26.3.1", "known_error": "We have no test on bands as narrow as its holes', whose masses depend strongly on the functional, and whose real carriers often hop as small polarons, while in our tests the electrons' masses of 12 semiconductors were 8% off HSE06's."}, "notes": ["A carrier's mass is the harmonic mean over directions.", "The distance to the next band is the least at one k-point, among the states within 0.1 eV of the edge.", "Values are capped at 50 mₑ. A heavier mass is only rough, and the interpolation's noise can make it far too light.", "The remaining notes are on the crystal's structure and ground state.", "The gap in r²SCAN is typically 20 to 30% too narrow, by our tests."], "structure": {"cell": {"a": 9.178, "b": 4.097, "c": 10.561}, "sites": [["K", "4c", 0.0643, 0.25, 0.1148], ["K", "4c", 0.1678, 0.25, 0.4428], ["H", "4c", 0.4267, 0.25, 0.7715], ["B", "4c", 0.1505, 0.25, 0.7509], ["O", "4c", 0.0175, 0.25, 0.675], ["O", "4c", 0.1379, 0.25, 0.8784], ["O", "4c", 0.2764, 0.25, 0.6841]], "relaxed_in": "r²SCAN", "starting_structure": "a guess, made by putting other elements into another crystal's structure, and relaxing or resizing it with learned potentials"}, "values": {"electron_mass_mₑ": 0.55, "electron_masses_by_direction_mₑ": {"along b": 0.48, "along a": 0.6, "along c": 0.61}, "electron_density_of_states_mass_mₑ": 0.55, "effective_density_of_conduction_states_at_300_K_per_cm3": 1e+19, "conduction_bottom_at": "Γ", "distance_to_the_next_conduction_band_eV": 0.93, "hole_mass_mₑ": 5.7, "hole_masses_by_direction_mₑ": {"along a": 2.0, "along c": "over 50", "along b": "over 50"}, "hole_density_of_states_mass_mₑ": 12, "effective_density_of_valence_states_at_300_K_per_cm3": 9.8e+20, "valence_top_at": "Γ", "distance_to_the_next_valence_band_eV": 0.0}, "ground_state": {"method": "r²SCAN", "program": "dft", "energy_above_hull_meV_per_atom": 0, "magnetic_order": "none"}, "notes_on_the_results": {"notes": ["Holes, whose edge lies at Γ: 1.99 mₑ along a, 54 along c and 100 along b, with a harmonic mean of 5.66. Their density-of-states mass, with all bands and valleys, is 11.5 mₑ. At the edge's own wavevector, the next band lies 0.04 eV lower. Among the states within 0.1 eV of the edge, that vertical distance falls to zero."]}, "run_times": {"this_property": ["r²SCAN single point with band energies, 5 runs (28 atoms, 24 k-points): from 8 s (bands at 36 k-points) to 24 s (bands at 320 k-points) on 16 vCPUs, summing to 89 s.", "r²SCAN single point with band energies (28 atoms, 24 k-points, bands at 1 k-point): 15 s on 4 vCPUs (AMD EPYC).", "BoltzTraP2, band interpolation and Boltzmann transport (28 atoms, 6 bands, 437 irreducible k-points): 3 s on 4 vCPUs (AMD EPYC).", "Together these used 25 vCPU-minutes."]}}